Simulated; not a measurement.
{"material": "I-42m Cu₂CdSnS₄(001) on Pnma Cs₂S(001)", "family": "junctions of semiconductors and insulators", "design": {"substrate": "Cs2S", "film": "Cu2CdSnS4", "fit": 1}, "method": "One abrupt interface between two stoichiometric slabs in vacuum, at 0 K, with the film strained to the substrate. Indices are on the axes of each space group's standard setting. Each crystal was relaxed beforehand in r²SCAN+rVV10 in VASP. The learned potential PET-MAD ranked its faces and endings, and with D3 chose the arrangement, and but for magnetic metals and some other magnets set the film's thinning and inner displacements and each slab's far face, which DFT holds as they are. r²SCAN+rVV10 in our DFT code (PAW, 480 eV, dipole correction) relaxed up to 6 Å on each side of the interface, and the same atoms of each slab alone, for up to three pairs of endings. The values are those of the pair with the highest work of separation less the cost of its two cuts, which is the potential's less what the bare slabs gain in DFT. Band edges are those of the unstrained bulk crystals in HSE06, plus any spin–orbit shift from r²SCAN in VASP, lined up by the atoms' potentials in each slab's middle, and followed to the interface along any field there.", "check_against_measurements": {"summary": "The valence offsets were compared with published measurements on 103 pairs, whatever face was measured, and the conduction offsets on 40, many of them derived from measured gaps. They were 0.91 and 0.93 eV off (root mean square). Half of the valence offsets were within 0.38 eV, but 19 missed by over 1 eV, and the worst by 3.9 eV. Sorted afterwards, those with a face that is said to be made neutral by a partly filled plane, or with a warning of a field, did no better than predicting no change, and those with a gap of over 6 eV were about 1.2 eV off. The work and the dipole are unchecked. About a fifth of the library was added after this comparison: most of its magnets, ordered alloys and semimetals, every crystal of over 24 atoms, and those with Pr, Nd or a noble gas.", "properties": {"valence offset": {"bar": "missed, with a mean error in a change of 0.92 eV, against a bar of 0.35 and 1.76 for predicting no change", "least_change_taken_as_resolved": "0.95 eV"}, "conduction offset": {"bar": "missed, with a mean error in a change of 0.70 eV, against a bar of 0.35 and 1.42 for predicting no change", "least_change_taken_as_resolved": "0.95 eV"}}}, "warnings": ["Nothing tests how far the two crystals would react in time, or whether this interface could be grown. Other faces, endings or oxygen contents can give very different values."], "caution": "Some of these results are doubtful; see the notes after them.", "substrate": {"formula": "Cs2S", "space_group": "Pnma", "lattice_lengths_A": [8.469, 5.354, 10.415], "face": "(001)", "cells_in_the_ending": 1, "outer_planes_before_relaxing": "Cs, S at 0.7 Å, Cs at 1.1 Å, Cs at 2.6 Å", "on_the_relaxed_bare_face": "each element's outermost atom lies at a depth of 0.0 Å for Cs and 0.9 Å for S", "hse06_gap_eV": 3.22, "r2scan_rvv10_gap_without_spin_orbit_coupling_eV": 2.75, "spin_orbit_coupling_included": true, "bare_ionisation_energy_eV": 3.38, "bare_electron_affinity_eV": 0.16}, "film": {"formula": "Cu2CdSnS4", "space_group": "I-42m", "lattice_lengths_A": [5.559, 5.559, 10.857], "face": "(001)", "cells_in_the_ending": 1, "outer_planes_before_relaxing": "Cu, S₂ at 1.2 Å, CdSn at 2.7 Å (the cut goes through a plane of Cu₂, and leaves it partly filled, with Cu)", "on_the_relaxed_bare_face": "each element's outermost atom lies at a depth of 0.0 Å for Cu, 0.1 Å for S, 1.6 Å for Cd and 1.7 Å for Sn", "note": "The lattice lengths are the unstrained crystal's, and the bare levels the strained film's.", "hse06_gap_eV": 1.07, "r2scan_rvv10_gap_without_spin_orbit_coupling_eV": 0.29, "spin_orbit_coupling_included": true, "bare_ionisation_energy_eV": 5.56, "bare_electron_affinity_eV": 4.49}, "fit": "3 cells of Cu₂CdSnS₄(001) on 2 of Cs₂S(001), with [010] along [010], in 90.7 Å² and 168 atoms; the film is strained by +1.6% and −3.7% in the plane and +1.6% along its normal", "values": {"valence_offset_eV": 0.15, "conduction_offset_eV": -1.99, "work_of_separation_J_per_m2": 0.63, "shortest_distance_across_A": 2.19, "interface_dipole_eV": 2.33, "alignment": "straddling (type I), with the lower conduction edge in Cu₂CdSnS₄ and the higher valence edge in Cu₂CdSnS₄"}, "standard_errors": {}, "definitions": {"valence_offset_eV": "The film's valence edge less the substrate's.", "conduction_offset_eV": "The film's conduction edge less the substrate's.", "work_of_separation_J_per_m2": "The energy to part the interface into two relaxed slabs, with the film still strained.", "shortest_distance_across_A": "The shortest distance between an atom of the substrate and one of the film.", "interface_dipole_eV": "How far joining raises the film's levels against the substrate's, from where a common vacuum level puts them."}, "search": ["the learned potential PET-MAD, with D3's dispersion, relaxed 32 placings, and has a work of separation of 0.68 J/m² for this one", "Cs₂S ends, before relaxing and in one cell of its face, in Cs, S at 0.7 Å, Cs at 1.1 Å, Cs at 2.6 Å", "Cu₂CdSnS₄ ends, before relaxing and in one cell of its face, in Cu, S₂ at 1.2 Å, CdSn at 2.7 Å (the cut goes through a plane of Cu₂, and leaves it partly filled, with Cu)"], "other_endings": [], "bonding": "shortest distance across 2.19 Å (Cu–S, the film's atom first); contacts within 1.17 times their covalent radii and 0.7 Å of both atoms' shortest: Cu–S 2.2 per nm² at 2.19–2.20 Å, S–Cs 6.6 per nm² at 3.28–3.69 Å, Cu–Cs 2.2 per nm² at 3.49–4.02 Å", "structure": {"cell_A": [[5.354, 0.0, 0.0], [0.0, 16.938, 0.0], [0.0, 0.0, 60.48]], "symbols": "Cs S Cs Cs S Cs Cs S Cs Cs S Cs Cs S Cs Cs S Cs Cs S Cs Cs S Cs Cs S Cs Cs S Cs Cs S Cs Cs S Cs Cs S Cs Cs S Cs Cs S Cs Cs S Cs Cu S S Cd Sn S S Cu Cu S S Cd Sn S S Cu Cu S S Cd Sn S S Cu Cu S S Cd Sn S S Cu Cu S S Cd Sn S S Cu Cu S S Cd Sn S S Cu Cu S S Cd Sn S S Cu Cu S S Cd Sn S S Cu Cu S S Cd Sn S S Cu Cu S S Cd Sn S S Cu Cu S S Cd Sn S S Cu Cu S S Cd Sn S S Cu Cu S S Cd Sn S S Cu Cu S S Cd Sn S S Cu Cu S S Cd Sn S S Cu", "substrate_atoms": 48, "positions_from_the_learned_potential_A": [[1.34, 8.8, 6.73], [4.01, 2.08, 7.65], [4.02, 5.47, 7.59], [1.34, 3.07, 9.44], [1.34, 6.48, 9.62], [4.02, 0.19, 10.46], [4.02, 4.45, 11.99], [1.34, 2.18, 12.65], [1.34, 7.21, 13.05], [4.02, 1.26, 14.57], [4.02, 6.29, 14.97], [1.34, 4.02, 15.63], [1.34, 8.25, 17.19], [4.02, 2.05, 17.86], [4.02, 5.49, 18.26], [1.34, 2.98, 19.78], [1.34, 6.42, 20.18], [4.02, 0.22, 20.84], [3.88, 4.38, 22.32], [1.15, 2.17, 23.0], [1.15, 7.24, 23.46], [3.74, 1.49, 25.34], [3.67, 6.11, 25.24], [1.0, 4.14, 25.82], [1.34, 0.33, 6.73], [4.01, 10.55, 7.65], [4.02, 13.94, 7.59], [1.34, 11.54, 9.44], [1.34, 14.95, 9.62], [4.02, 8.66, 10.46], [4.02, 12.92, 11.99], [1.34, 10.65, 12.65], [1.34, 15.68, 13.05], [4.02, 9.72, 14.57], [4.02, 14.75, 14.97], [1.34, 12.48, 15.63], [1.34, 16.72, 17.19], [4.02, 10.52, 17.86], [4.02, 13.96, 18.26], [1.34, 11.45, 19.78], [1.34, 14.89, 20.18], [4.02, 8.69, 20.84], [4.26, 12.86, 22.59], [1.56, 10.58, 23.13], [1.59, 15.85, 23.44], [4.21, 9.52, 25.43], [4.41, 15.0, 25.31], [1.84, 12.91, 25.97], [4.02, 5.13, 53.75], [2.5, 6.59, 53.65], [0.19, 3.66, 53.65], [4.02, 2.31, 52.13], [1.34, 5.13, 52.1], [0.04, 6.49, 50.55], [2.65, 3.76, 50.55], [1.34, 2.3, 49.37], [4.02, 5.12, 49.34], [5.32, 3.67, 48.13], [2.73, 6.58, 48.13], [1.35, 5.13, 46.59], [4.02, 2.3, 46.6], [2.73, 3.67, 45.05], [5.32, 6.58, 45.05], [4.02, 5.13, 43.84], [1.35, 2.3, 43.83], [2.64, 6.49, 42.62], [0.05, 3.76, 42.62], [4.02, 2.3, 41.08], [1.34, 5.12, 41.08], [0.05, 6.49, 39.54], [2.64, 3.76, 39.54], [1.34, 2.3, 38.33], [4.02, 5.13, 38.32], [5.32, 3.67, 37.1], [2.73, 6.58, 37.1], [1.35, 5.13, 35.56], [4.02, 2.3, 35.56], [2.73, 3.67, 34.02], [5.32, 6.58, 34.02], [4.06, 5.08, 32.79], [1.36, 2.29, 32.79], [2.67, 6.48, 31.61], [0.07, 3.73, 31.54], [4.03, 7.85, 29.99], [1.37, 5.13, 30.05], [0.2, 6.56, 28.49], [2.82, 3.9, 28.53], [3.85, 5.58, 27.37], [4.02, 16.42, 53.75], [2.5, 0.95, 53.65], [0.19, 14.95, 53.65], [4.02, 13.6, 52.13], [1.34, 16.42, 52.1], [0.04, 0.84, 50.55], [2.65, 15.06, 50.55], [1.34, 13.59, 49.37], [4.02, 16.42, 49.34], [5.32, 14.96, 48.13], [2.73, 0.94, 48.13], [1.35, 16.42, 46.59], [4.02, 13.59, 46.6], [2.73, 14.96, 45.05], [5.32, 0.94, 45.05], [4.02, 16.42, 43.84], [1.35, 13.6, 43.83], [2.64, 0.85, 42.62], [0.05, 15.05, 42.62], [4.02, 13.59, 41.08], [1.34, 16.42, 41.08], [0.05, 0.84, 39.54], [2.64, 15.05, 39.54], [1.34, 13.6, 38.33], [4.02, 16.42, 38.32], [5.32, 14.96, 37.1], [2.73, 0.94, 37.1], [1.35, 16.42, 35.56], [4.02, 13.59, 35.56], [2.73, 14.96, 34.02], [5.32, 0.94, 34.02], [3.97, 16.47, 32.8], [1.34, 13.62, 32.81], [2.65, 0.89, 31.52], [0.07, 15.12, 31.63], [4.12, 2.23, 29.94], [1.35, 16.42, 30.01], [0.04, 0.69, 28.34], [2.6, 14.99, 28.56], [4.31, 15.84, 27.34], [4.02, 10.77, 53.75], [2.5, 12.24, 53.65], [0.19, 9.31, 53.65], [4.02, 7.95, 52.13], [1.34, 10.77, 52.1], [0.04, 12.13, 50.55], [2.65, 9.41, 50.55], [1.34, 7.95, 49.37], [4.02, 10.77, 49.34], [5.32, 9.31, 48.13], [2.73, 12.23, 48.13], [1.35, 10.77, 46.59], [4.02, 7.95, 46.6], [2.73, 9.31, 45.05], [5.32, 12.23, 45.05], [4.02, 10.77, 43.84], [1.35, 7.95, 43.83], [2.64, 12.14, 42.62], [0.05, 9.4, 42.62], [4.02, 7.95, 41.08], [1.34, 10.77, 41.08], [0.05, 12.14, 39.54], [2.64, 9.41, 39.54], [1.34, 7.95, 38.33], [4.02, 10.77, 38.32], [5.32, 9.31, 37.1], [2.73, 12.23, 37.1], [1.35, 10.77, 35.56], [4.02, 7.95, 35.56], [2.73, 9.31, 34.02], [5.32, 12.23, 34.02], [4.06, 10.74, 32.86], [1.36, 7.93, 32.8], [2.63, 12.1, 31.69], [5.34, 9.34, 31.62], [3.92, 13.71, 30.22], [1.31, 10.75, 30.18], [0.07, 12.25, 28.7], [2.4, 9.29, 28.53], [3.9, 10.78, 28.67]], "relaxed_positions_A": [[1.34, 8.8, 6.73], [4.01, 2.08, 7.65], [4.02, 5.47, 7.59], [1.34, 3.07, 9.44], [1.34, 6.48, 9.62], [4.02, 0.19, 10.46], [4.02, 4.45, 11.99], [1.34, 2.18, 12.65], [1.34, 7.21, 13.05], [4.02, 1.26, 14.57], [4.02, 6.29, 14.97], [1.34, 4.02, 15.63], [1.34, 8.25, 17.19], [4.02, 2.05, 17.86], [4.02, 5.49, 18.26], [1.34, 2.98, 19.78], [1.34, 6.42, 20.18], [4.02, 0.22, 20.84], [3.87, 4.4, 22.28], [1.14, 2.18, 23.02], [1.17, 7.25, 23.44], [3.75, 1.5, 25.27], [3.68, 6.11, 25.24], [1.01, 4.15, 25.81], [1.34, 0.33, 6.73], [4.01, 10.55, 7.65], [4.02, 13.94, 7.59], [1.34, 11.54, 9.44], [1.34, 14.95, 9.62], [4.02, 8.66, 10.46], [4.02, 12.92, 11.99], [1.34, 10.65, 12.65], [1.34, 15.68, 13.05], [4.02, 9.72, 14.57], [4.02, 14.75, 14.97], [1.34, 12.48, 15.63], [1.34, 16.72, 17.19], [4.02, 10.52, 17.86], [4.02, 13.96, 18.26], [1.34, 11.45, 19.78], [1.34, 14.89, 20.18], [4.02, 8.69, 20.84], [4.25, 12.87, 22.52], [1.56, 10.6, 23.18], [1.58, 15.85, 23.43], [4.21, 9.53, 25.37], [4.41, 14.97, 25.31], [1.8, 12.89, 25.92], [4.02, 5.13, 53.76], [2.5, 6.59, 53.66], [0.19, 3.66, 53.67], [4.02, 2.3, 52.14], [1.34, 5.13, 52.11], [0.04, 6.49, 50.56], [2.65, 3.76, 50.56], [1.34, 2.3, 49.38], [4.02, 5.12, 49.35], [5.32, 3.67, 48.14], [2.72, 6.58, 48.15], [1.34, 5.12, 46.61], [4.02, 2.3, 46.61], [2.73, 3.67, 45.07], [5.32, 6.58, 45.07], [4.02, 5.12, 43.85], [1.34, 2.3, 43.85], [2.64, 6.49, 42.63], [0.05, 3.76, 42.63], [4.02, 2.3, 41.09], [1.34, 5.12, 41.09], [0.05, 6.49, 39.55], [2.64, 3.76, 39.55], [1.34, 2.3, 38.34], [4.02, 5.12, 38.33], [5.32, 3.67, 37.11], [2.72, 6.58, 37.11], [1.34, 5.12, 35.57], [4.02, 2.3, 35.58], [2.73, 3.67, 34.03], [5.32, 6.58, 34.03], [4.06, 5.08, 32.8], [1.35, 2.29, 32.79], [2.67, 6.48, 31.62], [0.06, 3.73, 31.55], [4.03, 7.84, 29.99], [1.37, 5.14, 30.05], [0.2, 6.56, 28.48], [2.82, 3.91, 28.54], [3.83, 5.59, 27.37], [4.02, 16.42, 53.76], [2.5, 0.95, 53.66], [0.19, 14.95, 53.67], [4.02, 13.6, 52.14], [1.34, 16.42, 52.11], [0.04, 0.84, 50.56], [2.65, 15.05, 50.56], [1.34, 13.59, 49.38], [4.02, 16.41, 49.35], [5.32, 14.96, 48.14], [2.72, 0.93, 48.15], [1.34, 16.42, 46.61], [4.02, 13.59, 46.61], [2.73, 14.96, 45.07], [5.32, 0.94, 45.07], [4.02, 16.42, 43.85], [1.34, 13.59, 43.85], [2.64, 0.84, 42.63], [0.05, 15.05, 42.63], [4.02, 13.59, 41.09], [1.34, 16.41, 41.09], [0.05, 0.84, 39.55], [2.64, 15.05, 39.55], [1.34, 13.59, 38.34], [4.02, 16.42, 38.33], [5.32, 14.96, 37.11], [2.72, 0.93, 37.11], [1.34, 16.42, 35.57], [4.02, 13.59, 35.58], [2.73, 14.96, 34.03], [5.32, 0.94, 34.03], [3.97, 16.47, 32.82], [1.33, 13.62, 32.82], [2.64, 0.88, 31.53], [0.06, 15.12, 31.65], [4.11, 2.23, 29.94], [1.34, 16.42, 30.0], [0.03, 0.69, 28.35], [2.6, 15.0, 28.54], [4.34, 15.83, 27.32], [4.02, 10.77, 53.76], [2.5, 12.24, 53.66], [0.19, 9.31, 53.67], [4.02, 7.95, 52.14], [1.34, 10.77, 52.11], [0.04, 12.13, 50.56], [2.65, 9.41, 50.56], [1.34, 7.95, 49.38], [4.02, 10.77, 49.35], [5.32, 9.31, 48.14], [2.72, 12.23, 48.15], [1.34, 10.77, 46.61], [4.02, 7.94, 46.61], [2.73, 9.31, 45.07], [5.32, 12.23, 45.07], [4.02, 10.77, 43.85], [1.34, 7.95, 43.85], [2.64, 12.14, 42.63], [0.05, 9.4, 42.63], [4.02, 7.95, 41.09], [1.34, 10.77, 41.09], [0.05, 12.13, 39.55], [2.64, 9.4, 39.55], [1.34, 7.95, 38.34], [4.02, 10.77, 38.33], [5.32, 9.31, 37.11], [2.72, 12.23, 37.11], [1.34, 10.77, 35.57], [4.02, 7.94, 35.58], [2.73, 9.31, 34.03], [5.32, 12.23, 34.03], [4.04, 10.75, 32.86], [1.35, 7.93, 32.81], [2.63, 12.11, 31.69], [5.34, 9.34, 31.63], [3.92, 13.73, 30.21], [1.31, 10.75, 30.19], [0.07, 12.24, 28.71], [2.4, 9.3, 28.54], [3.91, 10.78, 28.62]], "largest_force_eV_per_A": 0.044}, "notes_on_the_results": {"known_limit": "Our DFT code often warns that a k-mesh, which is shifted off Γ, lacks the crystal's symmetry. For 107 bulk crystals with that warning, the HSE06 gaps were within 0.1 eV of VASP's. Its effect on the slabs is untested. ", "warnings": ["Cu₂CdSnS₄'s bare levels, and so the dipole, are those of its partly filled plane, and may be far from a real surface's. So may the line-up, where the crystals hardly bond.", "The joined cell has rearranged, moving an atom of Cu in Cu₂CdSnS₄ by 1.3 Å, and another search could end elsewhere."]}, "run_times": ["structure search with the learned potential PET-MAD and D3 (168 atoms): 281 s on 16 vCPUs (AMD EPYC).", "r²SCAN+rVV10 potentials and edges of a bulk crystal in our DFT code, 2 runs (8 to 12 atoms): 5 to 11 s each on 16 vCPUs (AMD EPYC).", "HSE06 band edges of a bulk crystal in our DFT code, 2 runs (8 to 12 atoms): 7 to 10 s each on 16 vCPUs (AMD EPYC).", "r²SCAN+rVV10 relaxation of a slab in our DFT code, 3 runs (48 to 168 atoms): 98 to 733 s each on 16 vCPUs (AMD EPYC).", "r²SCAN+rVV10 single point of a slab in our DFT code, 3 runs (48 to 168 atoms): 39 to 369 s each on 16 vCPUs (AMD EPYC, Intel Xeon)."]}